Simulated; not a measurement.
{"series": "Thermal ALD on NiSi(111) from NiCl2", "what_changes": "the co-reactant", "about": "These values are gathered from the members' own records, and the series may have further members that aren't given here. A pair of members is compared in the methods that have both. The methods disagree on it if two put it in opposite orders, each by more than any stated margin, and it's otherwise too close to tell if one is within that margin. Signs are counted likewise. A percentage is null where the mean size is within the margin. Agreement between methods doesn't show that they're right.", "quantities": [{"quantity": "the lowest temperature at which the film grows, limited or not, in K", "methods_and_checks": ["Our own mean-field simulations of thermal ALD on one face of the film, every 25 °C from 50 to 650 °C, with rate constants from plane-wave DFT: rev-vdW-DF2's structures and vibrations, and each functional's single points. Doses are 10 Pa of the precursor for 2 s and 100 Pa of each co-reactant for 10 s. optB88-vdW is close kin to rev-vdW-DF2, and RPBE has no dispersion, which can give a molecule a false barrier to landing. The model has only the film's own surface and buries free carbon only where a quantity says so, so it can miss the decomposition that ends a real window. It assumes that by-products never return, so that an uphill cycle can run, that a dose of Si or B limits itself, and that just one layer of a compound film can react in a cycle, and mixes freely. It also assumes that H and a co-reactant's own species don't crowd the precursor's, though in DFT's layers they do. Many windows rest on that, so a note gives rev-vdW-DF2's value with shared crowding where it differs. Each cycle has its own list of steps, whose choice can change a carbon-bearing precursor's growth hundreds of times, and decide whether there is any. A full layer can jam, since a step's products need their whole size in it, which can give a false lack of growth. Growth can be very sensitive to those sizes: making one residue 7% smaller cut one cycle's a hundredfold, and giving fragments that differ only in H their own sizes, in place of one, moved some onsets by over 200 K, in several functionals alike. Growth counts as the film's where it's near its composition, the precursor doesn't go on depositing with its residues, and no one foreign solid stays favoured, with over one atom a nm² of its foreign elements on the face, through all the doses (in unlimited growth, the precursor's) of the last cycle, or of most of the last ones where they swing. One usually is after some dose, so a real film may be impure. Growth doesn't count as self-limited where a longer dose of the precursor, or of a co-reactant with Al or Zn, was found to raise the deposit steeply, to several layers. All four functionals put every checked deposition from a halide, a carbonyl or RuO4 too far uphill, by about half of its enthalpy's mean size, so a lack of growth, or etching, may be false even where they agree. This model missed our pass mark against published processes (70% of each outcome right, and temperatures within 50 K, better than guessing their median and 75% in order). So did an earlier version, whose cases guided its changes. It ran at its own doses, on flat faces, and is fitted to no case, but wasn't built blind to any. Growth counted, self-limited or not, at any temperature that the paper tried, unless one foreign solid stayed favoured. The figures are rev-vdW-DF2's. Its new cases are too few for a pass. Of 6 processes that grew the metal, it grew it in 3, but all of those are just old cases with one more dose. In 6 that grew an oxide or a nitride, it grew no metal, but nothing else either. For 7 precursors, its temperatures of decomposition were a mean 219 K from the published ones (42% of the absolute temperature; +162 K with its sign), or 120 K (23%; +40 K) if their carbon can become graphite, against 85 K for guessing their median. Many of the published ones are only upper bounds, and one is disputed. On the old cases, which are no test of the changes, it grew the metal in 19 of the 24 that did (RPBE in 4, and rev-vdW-DF2 in 2 if every adsorbate crowds every other), and wrongly in 3 of the 11 that didn't. It was off by 78 K (16%; +58 K) in 18 lowest reported temperatures of growth, against 47 K for guessing, and by 267 K (50%; +255 K) in 8 of decomposition, or 126 K (24%; +37 K) with graphite, against 86 K. Temperatures outside 50 to 650 °C count as those ends, and without graphite 9 of the 15 precursors didn't decompose below 650 °C. Most of the processes that grew the metal burn the ligands of Ru, Rh or Ir, and none confirms the model's growth from a chloride, or of a silicide or an aluminide. The model also missed our pass mark on published processes for Co, Cu, Ni, Pt, W and four nitrides, with no silicide or aluminide among them. They were listed beforehand, but the model was then changed after runs on closely related cycles, and a few weren't calculated. In rev-vdW-DF2 it grew the metal in 13 of 15 that did (7 if every adsorbate crowds every other, and 4 in RPBE), though two of those were only a Cu precursor's own decomposition. The count stayed at 13 until more of nitrogen's steps were added, which made it 14, but that came after these results had been seen, so the gain is no test. It grew the metal in just 2 of 12 more that had been set aside as poorer tests. It grew a conducting nitride in 2 of 10 that did, and only from 450 °C. Of 28 that gave an oxide, another nitride or nothing, it wrongly grew the conductor in 11 (4 with that crowding), and nothing in 14. With O₂ or O₃ as the only co-reactant, all 12 processes of Co, Cu, Ni and W really gave oxides, but it gave the metal in 7. It was off by a mean 122 K (23% of the absolute temperature; +89 K with its sign) in 11 lowest reported temperatures of growth, most of all on the nitrides, against 79 K for guessing their median. In 11 temperatures of decomposition, many only bounds and none on Cu or Ni, it was off by 264 K (51%; +264 K), or 135 K (26%; +84 K) with graphite, against 66 K. Those figures count as 650 °C the 2 that didn't grow below that, and the 7 that didn't decompose (1 with graphite)."], "members": [{"member": "Si2Cl6 and then H2", "note": "None up to 923 K in rev-vdW-DF2, r²SCAN+rVV10, optB88-vdW and RPBE. For this halide the functionals may err downhill. rev-vdW-DF2's enthalpy of NiCl2(g) → Ni(s) + Cl2(g) at 25 °C is 0.29 eV, 63% under CCSD(T)'s 0.78 (which uses the metal's measured sublimation), and optB88-vdW's is near it. So their growth, above all by the precursor alone, may be false or begin too cold. Any metal from the precursor by itself grows at this compound face's rates, though it would soon cover the face, so such growth may be false. In rev-vdW-DF2 NiCl2's dose is over 10,000 times its vapour pressure at 50 to 275 °C, so it would probably just condense there. The model doesn't let it, so any growth there may be false. "}, {"member": "Si2H6", "note": "None up to 923 K in optB88-vdW. With shared crowding, none. The model keeps such atoms on top, for another dose to remove, so a real film may be less pure, or that solid. For this halide the functionals may err downhill. rev-vdW-DF2's enthalpy of NiCl2(g) → Ni(s) + Cl2(g) at 25 °C is 0.29 eV, 63% under CCSD(T)'s 0.78 (which uses the metal's measured sublimation), and optB88-vdW's is near it. So their growth, above all by the precursor alone, may be false or begin too cold. Any metal from the precursor by itself grows at this compound face's rates, though it would soon cover the face, so such growth may be false. In rev-vdW-DF2 NiCl2's dose is over 10,000 times its vapour pressure at 50 to 275 °C, so it would probably just condense there. The model doesn't let it, so any growth there may be false. Whether the film grows up to 400 °C in rev-vdW-DF2 is reversed if a metal atom can join or leave the film with one halogen, as at a kink.", "rev-vdW-DF2": 448.0, "r²SCAN+rVV10": 473.0, "RPBE": 848.0}, {"member": "Si3H8", "note": "None up to 923 K in optB88-vdW. With shared crowding, none. For this halide the functionals may err downhill. rev-vdW-DF2's enthalpy of NiCl2(g) → Ni(s) + Cl2(g) at 25 °C is 0.29 eV, 63% under CCSD(T)'s 0.78 (which uses the metal's measured sublimation), and optB88-vdW's is near it. So their growth, above all by the precursor alone, may be false or begin too cold. Any metal from the precursor by itself grows at this compound face's rates, though it would soon cover the face, so such growth may be false. In rev-vdW-DF2 NiCl2's dose is over 10,000 times its vapour pressure at 50 to 275 °C, so it would probably just condense there. The model doesn't let it, so any growth there may be false.", "rev-vdW-DF2": 423.0, "r²SCAN+rVV10": 473.0, "RPBE": 648.0}, {"member": "SiCl4 and then H2", "note": "None up to 923 K in rev-vdW-DF2, r²SCAN+rVV10, optB88-vdW and RPBE. For this halide the functionals may err downhill. rev-vdW-DF2's enthalpy of NiCl2(g) → Ni(s) + Cl2(g) at 25 °C is 0.29 eV, 63% under CCSD(T)'s 0.78 (which uses the metal's measured sublimation), and optB88-vdW's is near it. So their growth, above all by the precursor alone, may be false or begin too cold. Any metal from the precursor by itself grows at this compound face's rates, though it would soon cover the face, so such growth may be false. In rev-vdW-DF2 NiCl2's dose is over 10,000 times its vapour pressure at 50 to 275 °C, so it would probably just condense there. The model doesn't let it, so any growth there may be false. "}, {"member": "SiH2Cl2", "note": "None up to 923 K in RPBE. With shared crowding, none. At 375 to 650 °C in rev-vdW-DF2; 425 to 525 °C in r²SCAN+rVV10; 375 to 400 °C in optB88-vdW the deposit's ratio of Si to Ni is over an eighth off 1, so some or all of it is another silicide or the metal, though it counts as NiSi. For this halide the functionals may err downhill. rev-vdW-DF2's enthalpy of NiCl2(g) → Ni(s) + Cl2(g) at 25 °C is 0.29 eV, 63% under CCSD(T)'s 0.78 (which uses the metal's measured sublimation), and optB88-vdW's is near it. So their growth, above all by the precursor alone, may be false or begin too cold. Any metal from the precursor by itself grows at this compound face's rates, though it would soon cover the face, so such growth may be false. In rev-vdW-DF2 NiCl2's dose is over 10,000 times its vapour pressure at 50 to 275 °C, so it would probably just condense there. The model doesn't let it, so any growth there may be false. Growth counts as self-limited at 225 to 525 °C in optB88-vdW, though it's unlimited at a lower temperature. Only thresholds tell the two apart, so it may still rise in step with the dose. In rev-vdW-DF2 at 275 to 400 °C a dose converts or removes nearly all of the main solid in the one layer within reach, so with a deeper reach it might go on.", "rev-vdW-DF2": 648.0, "r²SCAN+rVV10": 698.0, "optB88-vdW": 648.0}, {"member": "SiH2I2", "note": "With shared crowding, 823 K. At 425 and 525 °C in rev-vdW-DF2; 325 and 400 °C in r²SCAN+rVV10; 375 and 500 °C in optB88-vdW; 550 and 650 °C in RPBE the deposit's ratio of Si to Ni is over an eighth off 1, so some or all of it is another silicide or the metal, though it counts as NiSi. For this halide the functionals may err downhill. rev-vdW-DF2's enthalpy of NiCl2(g) → Ni(s) + Cl2(g) at 25 °C is 0.29 eV, 63% under CCSD(T)'s 0.78 (which uses the metal's measured sublimation), and optB88-vdW's is near it. So their growth, above all by the precursor alone, may be false or begin too cold. Any metal from the precursor by itself grows at this compound face's rates, though it would soon cover the face, so such growth may be false. In rev-vdW-DF2 NiCl2's dose is over 10,000 times its vapour pressure at 50 to 275 °C, so it would probably just condense there. The model doesn't let it, so any growth there may be false. Growth counts as self-limited at 350 to 525 °C in optB88-vdW, though it's unlimited at a lower temperature. Only thresholds tell the two apart, so it may still rise in step with the dose.", "rev-vdW-DF2": 698.0, "r²SCAN+rVV10": 598.0, "optB88-vdW": 648.0, "RPBE": 823.0}, {"member": "SiH3CH3", "note": "None up to 923 K in rev-vdW-DF2, r²SCAN+rVV10, optB88-vdW and RPBE. The cycles already deposit from 623 K in rev-vdW-DF2 (solid C) and 648 K in r²SCAN+rVV10 (solid C), and only the favouring of that solid keeps this from counting. How much of it would form wasn't calculated. For this halide the functionals may err downhill. rev-vdW-DF2's enthalpy of NiCl2(g) → Ni(s) + Cl2(g) at 25 °C is 0.29 eV, 63% under CCSD(T)'s 0.78 (which uses the metal's measured sublimation), and optB88-vdW's is near it. So their growth, above all by the precursor alone, may be false or begin too cold. Any metal from the precursor by itself grows at this compound face's rates, though it would soon cover the face, so such growth may be false. In rev-vdW-DF2 NiCl2's dose is over 10,000 times its vapour pressure at 50 to 275 °C, so it would probably just condense there. The model doesn't let it, so any growth there may be false. In rev-vdW-DF2 at 350 to 400 °C a dose converts or removes nearly all of the main solid in the one layer within reach, so with a deeper reach it might go on."}, {"member": "SiH3Cl", "note": "None up to 923 K in RPBE. With shared crowding, none. At 275 °C rev-vdW-DF2 favours solid NiCl2 after NiCl2, by 0.15 eV an atom. The model keeps such atoms on top, for another dose to remove, so a real film may be less pure, or that solid. At 375 to 550 °C in rev-vdW-DF2; 325 and 400 °C in r²SCAN+rVV10; 275 and 375 to 475 °C in optB88-vdW the deposit's ratio of Si to Ni is over an eighth off 1, so some or all of it is another silicide or the metal, though it counts as NiSi. For this halide the functionals may err downhill. rev-vdW-DF2's enthalpy of NiCl2(g) → Ni(s) + Cl2(g) at 25 °C is 0.29 eV, 63% under CCSD(T)'s 0.78 (which uses the metal's measured sublimation), and optB88-vdW's is near it. So their growth, above all by the precursor alone, may be false or begin too cold. Any metal from the precursor by itself grows at this compound face's rates, though it would soon cover the face, so such growth may be false. In rev-vdW-DF2 NiCl2's dose is over 10,000 times its vapour pressure at 50 to 275 °C, so it would probably just condense there. The model doesn't let it, so any growth there may be false. Growth counts as self-limited at 250 to 275 °C in rev-vdW-DF2, though it's unlimited at a lower temperature. Only thresholds tell the two apart, so it may still rise in step with the dose. In rev-vdW-DF2 at 250 to 400 °C a dose converts or removes nearly all of the main solid in the one layer within reach, so with a deeper reach it might go on.", "rev-vdW-DF2": 548.0, "r²SCAN+rVV10": 598.0, "optB88-vdW": 548.0}, {"member": "SiH3N(CH3)2", "note": "None up to 923 K in rev-vdW-DF2, r²SCAN+rVV10 and optB88-vdW. At 475 to 550 °C in RPBE the deposit's ratio of Si to Ni is over an eighth off 1, so some or all of it is another silicide or the metal, though it counts as NiSi. For this halide the functionals may err downhill. rev-vdW-DF2's enthalpy of NiCl2(g) → Ni(s) + Cl2(g) at 25 °C is 0.29 eV, 63% under CCSD(T)'s 0.78 (which uses the metal's measured sublimation), and optB88-vdW's is near it. So their growth, above all by the precursor alone, may be false or begin too cold. Any metal from the precursor by itself grows at this compound face's rates, though it would soon cover the face, so such growth may be false. In rev-vdW-DF2 NiCl2's dose is over 10,000 times its vapour pressure at 50 to 275 °C, so it would probably just condense there. The model doesn't let it, so any growth there may be false. Growth counts as self-limited at 250 °C in optB88-vdW, though it's unlimited at a lower temperature. Only thresholds tell the two apart, so it may still rise in step with the dose.", "RPBE": 748.0}, {"member": "SiH4", "note": "With shared crowding, none. At 225 °C rev-vdW-DF2 favours solid NiCl2 after NiCl2, by 0.18 eV an atom. The model keeps such atoms on top, for another dose to remove, so a real film may be less pure, or that solid. At 200 to 225 °C in rev-vdW-DF2; 200 °C in optB88-vdW; 425 to 450 and 575 to 625 °C in RPBE the deposit's ratio of Si to Ni is over an eighth off 1, so some or all of it is another silicide or the metal, though it counts as NiSi. For this halide the functionals may err downhill. rev-vdW-DF2's enthalpy of NiCl2(g) → Ni(s) + Cl2(g) at 25 °C is 0.29 eV, 63% under CCSD(T)'s 0.78 (which uses the metal's measured sublimation), and optB88-vdW's is near it. So their growth, above all by the precursor alone, may be false or begin too cold. Any metal from the precursor by itself grows at this compound face's rates, though it would soon cover the face, so such growth may be false. In rev-vdW-DF2 NiCl2's dose is over 10,000 times its vapour pressure at 50 to 275 °C, so it would probably just condense there. The model doesn't let it, so any growth there may be false. At 200 °C in optB88-vdW the cycles don't settle, but swing, and their mean is given. Such swings need the model's uniform layer, and may not be real. In rev-vdW-DF2 at 200 to 400 °C a dose converts or removes nearly all of the main solid in the one layer within reach, so with a deeper reach it might go on.", "rev-vdW-DF2": 473.0, "r²SCAN+rVV10": 548.0, "optB88-vdW": 473.0, "RPBE": 698.0}, {"member": "SiH4 and then H2", "note": "With shared crowding, none. At 225 °C rev-vdW-DF2 favours solid NiCl2 after NiCl2, by 0.18 eV an atom. The model keeps such atoms on top, for another dose to remove, so a real film may be less pure, or that solid. At 200 to 225 °C in rev-vdW-DF2; 250 °C in optB88-vdW; 425 to 450 and 575 to 625 °C in RPBE the deposit's ratio of Si to Ni is over an eighth off 1, so some or all of it is another silicide or the metal, though it counts as NiSi. For this halide the functionals may err downhill. rev-vdW-DF2's enthalpy of NiCl2(g) → Ni(s) + Cl2(g) at 25 °C is 0.29 eV, 63% under CCSD(T)'s 0.78 (which uses the metal's measured sublimation), and optB88-vdW's is near it. So their growth, above all by the precursor alone, may be false or begin too cold. Any metal from the precursor by itself grows at this compound face's rates, though it would soon cover the face, so such growth may be false. In rev-vdW-DF2 NiCl2's dose is over 10,000 times its vapour pressure at 50 to 275 °C, so it would probably just condense there. The model doesn't let it, so any growth there may be false. Such swings need the model's uniform layer, and may not be real.", "rev-vdW-DF2": 473.0, "r²SCAN+rVV10": 548.0, "optB88-vdW": 448.0, "RPBE": 698.0}, {"member": "SiHCl3 and then H2", "note": "None up to 923 K in rev-vdW-DF2, r²SCAN+rVV10 and RPBE. At 250 and 400 °C in optB88-vdW the deposit's ratio of Si to Ni is over an eighth off 1, so some or all of it is another silicide or the metal, though it counts as NiSi. For this halide the functionals may err downhill. rev-vdW-DF2's enthalpy of NiCl2(g) → Ni(s) + Cl2(g) at 25 °C is 0.29 eV, 63% under CCSD(T)'s 0.78 (which uses the metal's measured sublimation), and optB88-vdW's is near it. So their growth, above all by the precursor alone, may be false or begin too cold. Any metal from the precursor by itself grows at this compound face's rates, though it would soon cover the face, so such growth may be false. In rev-vdW-DF2 NiCl2's dose is over 10,000 times its vapour pressure at 50 to 275 °C, so it would probably just condense there. The model doesn't let it, so any growth there may be false.", "optB88-vdW": 523.0}], "agreement": {"all methods but RPBE": {"on_each_member's_sign": {"agree": 7, "disagree": 0}, "on_each_pair's_order": {"agree": 15, "disagree": 1, "too_close_to_tell": 5}}, "all methods": {"on_each_member's_sign": {"agree": 7, "disagree": 0}, "on_each_pair's_order": {"agree": 14, "disagree": 3, "too_close_to_tell": 4}}, "r²SCAN+rVV10 against rev-vdW-DF2": {"on_each_member's_sign": {"agree": 7, "disagree": 0}, "on_each_pair's_order": {"agree": 15, "disagree": 1, "too_close_to_tell": 5}, "mean_difference": 32.1, "mean_absolute_difference_as_percent_of_the_mean_size": 11.5, "mean_absolute_difference_in_changes_between_members_as_percent_of_their_mean_size": 48.1}, "optB88-vdW against rev-vdW-DF2": {"on_each_member's_sign": {"agree": 5, "disagree": 0}, "on_each_pair's_order": {"agree": 8, "disagree": 0, "too_close_to_tell": 2}, "mean_difference": -15.0, "mean_absolute_difference_as_percent_of_the_mean_size": 2.6, "mean_absolute_difference_in_changes_between_members_as_percent_of_their_mean_size": 20.0}, "RPBE against rev-vdW-DF2": {"on_each_member's_sign": {"agree": 5, "disagree": 0}, "on_each_pair's_order": {"agree": 5, "disagree": 0, "too_close_to_tell": 5}, "mean_difference": 240.0, "mean_absolute_difference_as_percent_of_the_mean_size": 47.7, "mean_absolute_difference_in_changes_between_members_as_percent_of_their_mean_size": 95.7}}}, {"quantity": "the width of the film's window of self-limited growth up to 400 °C, in K (25 for each temperature in it)", "methods_and_checks": ["Our own mean-field simulations of thermal ALD on one face of the film, every 25 °C from 50 to 650 °C, with rate constants from plane-wave DFT: rev-vdW-DF2's structures and vibrations, and each functional's single points. Doses are 10 Pa of the precursor for 2 s and 100 Pa of each co-reactant for 10 s. optB88-vdW is close kin to rev-vdW-DF2, and RPBE has no dispersion, which can give a molecule a false barrier to landing. The model has only the film's own surface and buries free carbon only where a quantity says so, so it can miss the decomposition that ends a real window. It assumes that by-products never return, so that an uphill cycle can run, that a dose of Si or B limits itself, and that just one layer of a compound film can react in a cycle, and mixes freely. It also assumes that H and a co-reactant's own species don't crowd the precursor's, though in DFT's layers they do. Many windows rest on that, so a note gives rev-vdW-DF2's value with shared crowding where it differs. Each cycle has its own list of steps, whose choice can change a carbon-bearing precursor's growth hundreds of times, and decide whether there is any. A full layer can jam, since a step's products need their whole size in it, which can give a false lack of growth. Growth can be very sensitive to those sizes: making one residue 7% smaller cut one cycle's a hundredfold, and giving fragments that differ only in H their own sizes, in place of one, moved some onsets by over 200 K, in several functionals alike. Growth counts as the film's where it's near its composition, the precursor doesn't go on depositing with its residues, and no one foreign solid stays favoured, with over one atom a nm² of its foreign elements on the face, through all the doses (in unlimited growth, the precursor's) of the last cycle, or of most of the last ones where they swing. One usually is after some dose, so a real film may be impure. Growth doesn't count as self-limited where a longer dose of the precursor, or of a co-reactant with Al or Zn, was found to raise the deposit steeply, to several layers. All four functionals put every checked deposition from a halide, a carbonyl or RuO4 too far uphill, by about half of its enthalpy's mean size, so a lack of growth, or etching, may be false even where they agree. This model missed our pass mark against published processes (70% of each outcome right, and temperatures within 50 K, better than guessing their median and 75% in order). So did an earlier version, whose cases guided its changes. It ran at its own doses, on flat faces, and is fitted to no case, but wasn't built blind to any. Growth counted, self-limited or not, at any temperature that the paper tried, unless one foreign solid stayed favoured. The figures are rev-vdW-DF2's. Its new cases are too few for a pass. Of 6 processes that grew the metal, it grew it in 3, but all of those are just old cases with one more dose. In 6 that grew an oxide or a nitride, it grew no metal, but nothing else either. For 7 precursors, its temperatures of decomposition were a mean 219 K from the published ones (42% of the absolute temperature; +162 K with its sign), or 120 K (23%; +40 K) if their carbon can become graphite, against 85 K for guessing their median. Many of the published ones are only upper bounds, and one is disputed. On the old cases, which are no test of the changes, it grew the metal in 19 of the 24 that did (RPBE in 4, and rev-vdW-DF2 in 2 if every adsorbate crowds every other), and wrongly in 3 of the 11 that didn't. It was off by 78 K (16%; +58 K) in 18 lowest reported temperatures of growth, against 47 K for guessing, and by 267 K (50%; +255 K) in 8 of decomposition, or 126 K (24%; +37 K) with graphite, against 86 K. Temperatures outside 50 to 650 °C count as those ends, and without graphite 9 of the 15 precursors didn't decompose below 650 °C. Most of the processes that grew the metal burn the ligands of Ru, Rh or Ir, and none confirms the model's growth from a chloride, or of a silicide or an aluminide. The model also missed our pass mark on published processes for Co, Cu, Ni, Pt, W and four nitrides, with no silicide or aluminide among them. They were listed beforehand, but the model was then changed after runs on closely related cycles, and a few weren't calculated. In rev-vdW-DF2 it grew the metal in 13 of 15 that did (7 if every adsorbate crowds every other, and 4 in RPBE), though two of those were only a Cu precursor's own decomposition. The count stayed at 13 until more of nitrogen's steps were added, which made it 14, but that came after these results had been seen, so the gain is no test. It grew the metal in just 2 of 12 more that had been set aside as poorer tests. It grew a conducting nitride in 2 of 10 that did, and only from 450 °C. Of 28 that gave an oxide, another nitride or nothing, it wrongly grew the conductor in 11 (4 with that crowding), and nothing in 14. With O₂ or O₃ as the only co-reactant, all 12 processes of Co, Cu, Ni and W really gave oxides, but it gave the metal in 7. It was off by a mean 122 K (23% of the absolute temperature; +89 K with its sign) in 11 lowest reported temperatures of growth, most of all on the nitrides, against 79 K for guessing their median. In 11 temperatures of decomposition, many only bounds and none on Cu or Ni, it was off by 264 K (51%; +264 K), or 135 K (26%; +84 K) with graphite, against 66 K. Those figures count as 650 °C the 2 that didn't grow below that, and the 7 that didn't decompose (1 with graphite)."], "members": [{"member": "Si2Cl6 and then H2", "note": "For this halide the functionals may err downhill. rev-vdW-DF2's enthalpy of NiCl2(g) → Ni(s) + Cl2(g) at 25 °C is 0.29 eV, 63% under CCSD(T)'s 0.78 (which uses the metal's measured sublimation), and optB88-vdW's is near it. So their growth, above all by the precursor alone, may be false or begin too cold. Any metal from the precursor by itself grows at this compound face's rates, though it would soon cover the face, so such growth may be false. In rev-vdW-DF2 NiCl2's dose is over 10,000 times its vapour pressure at 50 to 275 °C, so it would probably just condense there. The model doesn't let it, so any growth there may be false. ", "rev-vdW-DF2": 0.0, "r²SCAN+rVV10": 0.0, "optB88-vdW": 0.0, "RPBE": 0.0}, {"member": "Si2H6", "note": "With shared crowding, 0 K. The model keeps such atoms on top, for another dose to remove, so a real film may be less pure, or that solid. For this halide the functionals may err downhill. rev-vdW-DF2's enthalpy of NiCl2(g) → Ni(s) + Cl2(g) at 25 °C is 0.29 eV, 63% under CCSD(T)'s 0.78 (which uses the metal's measured sublimation), and optB88-vdW's is near it. So their growth, above all by the precursor alone, may be false or begin too cold. Any metal from the precursor by itself grows at this compound face's rates, though it would soon cover the face, so such growth may be false. In rev-vdW-DF2 NiCl2's dose is over 10,000 times its vapour pressure at 50 to 275 °C, so it would probably just condense there. The model doesn't let it, so any growth there may be false. Whether the film grows up to 400 °C in rev-vdW-DF2 is reversed if a metal atom can join or leave the film with one halogen, as at a kink.", "optB88-vdW": 0.0, "RPBE": 0.0}, {"member": "Si3H8", "note": "With shared crowding, 0 K. For this halide the functionals may err downhill. rev-vdW-DF2's enthalpy of NiCl2(g) → Ni(s) + Cl2(g) at 25 °C is 0.29 eV, 63% under CCSD(T)'s 0.78 (which uses the metal's measured sublimation), and optB88-vdW's is near it. So their growth, above all by the precursor alone, may be false or begin too cold. Any metal from the precursor by itself grows at this compound face's rates, though it would soon cover the face, so such growth may be false. In rev-vdW-DF2 NiCl2's dose is over 10,000 times its vapour pressure at 50 to 275 °C, so it would probably just condense there. The model doesn't let it, so any growth there may be false.", "optB88-vdW": 0.0}, {"member": "SiCl4 and then H2", "note": "For this halide the functionals may err downhill. rev-vdW-DF2's enthalpy of NiCl2(g) → Ni(s) + Cl2(g) at 25 °C is 0.29 eV, 63% under CCSD(T)'s 0.78 (which uses the metal's measured sublimation), and optB88-vdW's is near it. So their growth, above all by the precursor alone, may be false or begin too cold. Any metal from the precursor by itself grows at this compound face's rates, though it would soon cover the face, so such growth may be false. In rev-vdW-DF2 NiCl2's dose is over 10,000 times its vapour pressure at 50 to 275 °C, so it would probably just condense there. The model doesn't let it, so any growth there may be false. ", "rev-vdW-DF2": 0.0, "r²SCAN+rVV10": 0.0, "optB88-vdW": 0.0, "RPBE": 0.0}, {"member": "SiH2Cl2", "note": "At 375 to 650 °C in rev-vdW-DF2; 425 to 525 °C in r²SCAN+rVV10; 375 to 400 °C in optB88-vdW the deposit's ratio of Si to Ni is over an eighth off 1, so some or all of it is another silicide or the metal, though it counts as NiSi. For this halide the functionals may err downhill. rev-vdW-DF2's enthalpy of NiCl2(g) → Ni(s) + Cl2(g) at 25 °C is 0.29 eV, 63% under CCSD(T)'s 0.78 (which uses the metal's measured sublimation), and optB88-vdW's is near it. So their growth, above all by the precursor alone, may be false or begin too cold. Any metal from the precursor by itself grows at this compound face's rates, though it would soon cover the face, so such growth may be false. In rev-vdW-DF2 NiCl2's dose is over 10,000 times its vapour pressure at 50 to 275 °C, so it would probably just condense there. The model doesn't let it, so any growth there may be false. Growth counts as self-limited at 225 to 525 °C in optB88-vdW, though it's unlimited at a lower temperature. Only thresholds tell the two apart, so it may still rise in step with the dose. In rev-vdW-DF2 at 275 to 400 °C a dose converts or removes nearly all of the main solid in the one layer within reach, so with a deeper reach it might go on.", "rev-vdW-DF2": 0.0, "r²SCAN+rVV10": 0.0, "RPBE": 0.0}, {"member": "SiH2I2", "note": "At 425 and 525 °C in rev-vdW-DF2; 325 and 400 °C in r²SCAN+rVV10; 375 and 500 °C in optB88-vdW; 550 and 650 °C in RPBE the deposit's ratio of Si to Ni is over an eighth off 1, so some or all of it is another silicide or the metal, though it counts as NiSi. For this halide the functionals may err downhill. rev-vdW-DF2's enthalpy of NiCl2(g) → Ni(s) + Cl2(g) at 25 °C is 0.29 eV, 63% under CCSD(T)'s 0.78 (which uses the metal's measured sublimation), and optB88-vdW's is near it. So their growth, above all by the precursor alone, may be false or begin too cold. Any metal from the precursor by itself grows at this compound face's rates, though it would soon cover the face, so such growth may be false. In rev-vdW-DF2 NiCl2's dose is over 10,000 times its vapour pressure at 50 to 275 °C, so it would probably just condense there. The model doesn't let it, so any growth there may be false. Growth counts as self-limited at 350 to 525 °C in optB88-vdW, though it's unlimited at a lower temperature. Only thresholds tell the two apart, so it may still rise in step with the dose.", "rev-vdW-DF2": 0.0, "r²SCAN+rVV10": 100.0, "RPBE": 0.0}, {"member": "SiH3CH3", "note": "For this halide the functionals may err downhill. rev-vdW-DF2's enthalpy of NiCl2(g) → Ni(s) + Cl2(g) at 25 °C is 0.29 eV, 63% under CCSD(T)'s 0.78 (which uses the metal's measured sublimation), and optB88-vdW's is near it. So their growth, above all by the precursor alone, may be false or begin too cold. Any metal from the precursor by itself grows at this compound face's rates, though it would soon cover the face, so such growth may be false. In rev-vdW-DF2 NiCl2's dose is over 10,000 times its vapour pressure at 50 to 275 °C, so it would probably just condense there. The model doesn't let it, so any growth there may be false. In rev-vdW-DF2 at 350 to 400 °C a dose converts or removes nearly all of the main solid in the one layer within reach, so with a deeper reach it might go on.", "rev-vdW-DF2": 0.0, "r²SCAN+rVV10": 0.0, "optB88-vdW": 0.0, "RPBE": 0.0}, {"member": "SiH3Cl", "note": "With shared crowding, 0 K. At 275 °C rev-vdW-DF2 favours solid NiCl2 after NiCl2, by 0.15 eV an atom. The model keeps such atoms on top, for another dose to remove, so a real film may be less pure, or that solid. At 375 to 550 °C in rev-vdW-DF2; 325 and 400 °C in r²SCAN+rVV10; 275 and 375 to 475 °C in optB88-vdW the deposit's ratio of Si to Ni is over an eighth off 1, so some or all of it is another silicide or the metal, though it counts as NiSi. For this halide the functionals may err downhill. rev-vdW-DF2's enthalpy of NiCl2(g) → Ni(s) + Cl2(g) at 25 °C is 0.29 eV, 63% under CCSD(T)'s 0.78 (which uses the metal's measured sublimation), and optB88-vdW's is near it. So their growth, above all by the precursor alone, may be false or begin too cold. Any metal from the precursor by itself grows at this compound face's rates, though it would soon cover the face, so such growth may be false. In rev-vdW-DF2 NiCl2's dose is over 10,000 times its vapour pressure at 50 to 275 °C, so it would probably just condense there. The model doesn't let it, so any growth there may be false. Growth counts as self-limited at 250 to 275 °C in rev-vdW-DF2, though it's unlimited at a lower temperature. Only thresholds tell the two apart, so it may still rise in step with the dose. In rev-vdW-DF2 at 250 to 400 °C a dose converts or removes nearly all of the main solid in the one layer within reach, so with a deeper reach it might go on.", "r²SCAN+rVV10": 100.0, "RPBE": 0.0}, {"member": "SiH3N(CH3)2", "note": "At 475 to 550 °C in RPBE the deposit's ratio of Si to Ni is over an eighth off 1, so some or all of it is another silicide or the metal, though it counts as NiSi. For this halide the functionals may err downhill. rev-vdW-DF2's enthalpy of NiCl2(g) → Ni(s) + Cl2(g) at 25 °C is 0.29 eV, 63% under CCSD(T)'s 0.78 (which uses the metal's measured sublimation), and optB88-vdW's is near it. So their growth, above all by the precursor alone, may be false or begin too cold. Any metal from the precursor by itself grows at this compound face's rates, though it would soon cover the face, so such growth may be false. In rev-vdW-DF2 NiCl2's dose is over 10,000 times its vapour pressure at 50 to 275 °C, so it would probably just condense there. The model doesn't let it, so any growth there may be false. Growth counts as self-limited at 250 °C in optB88-vdW, though it's unlimited at a lower temperature. Only thresholds tell the two apart, so it may still rise in step with the dose.", "rev-vdW-DF2": 0.0, "r²SCAN+rVV10": 0.0, "optB88-vdW": 0.0, "RPBE": 0.0}, {"member": "SiH4", "note": "With shared crowding, 0 K. At 225 °C rev-vdW-DF2 favours solid NiCl2 after NiCl2, by 0.18 eV an atom. The model keeps such atoms on top, for another dose to remove, so a real film may be less pure, or that solid. At 200 to 225 °C in rev-vdW-DF2; 200 °C in optB88-vdW; 425 to 450 and 575 to 625 °C in RPBE the deposit's ratio of Si to Ni is over an eighth off 1, so some or all of it is another silicide or the metal, though it counts as NiSi. For this halide the functionals may err downhill. rev-vdW-DF2's enthalpy of NiCl2(g) → Ni(s) + Cl2(g) at 25 °C is 0.29 eV, 63% under CCSD(T)'s 0.78 (which uses the metal's measured sublimation), and optB88-vdW's is near it. So their growth, above all by the precursor alone, may be false or begin too cold. Any metal from the precursor by itself grows at this compound face's rates, though it would soon cover the face, so such growth may be false. In rev-vdW-DF2 NiCl2's dose is over 10,000 times its vapour pressure at 50 to 275 °C, so it would probably just condense there. The model doesn't let it, so any growth there may be false. At 200 °C in optB88-vdW the cycles don't settle, but swing, and their mean is given. Such swings need the model's uniform layer, and may not be real. In rev-vdW-DF2 at 200 to 400 °C a dose converts or removes nearly all of the main solid in the one layer within reach, so with a deeper reach it might go on.", "RPBE": 0.0}, {"member": "SiH4 and then H2", "note": "With shared crowding, 0 K. At 225 °C rev-vdW-DF2 favours solid NiCl2 after NiCl2, by 0.18 eV an atom. The model keeps such atoms on top, for another dose to remove, so a real film may be less pure, or that solid. At 200 to 225 °C in rev-vdW-DF2; 250 °C in optB88-vdW; 425 to 450 and 575 to 625 °C in RPBE the deposit's ratio of Si to Ni is over an eighth off 1, so some or all of it is another silicide or the metal, though it counts as NiSi. For this halide the functionals may err downhill. rev-vdW-DF2's enthalpy of NiCl2(g) → Ni(s) + Cl2(g) at 25 °C is 0.29 eV, 63% under CCSD(T)'s 0.78 (which uses the metal's measured sublimation), and optB88-vdW's is near it. So their growth, above all by the precursor alone, may be false or begin too cold. Any metal from the precursor by itself grows at this compound face's rates, though it would soon cover the face, so such growth may be false. In rev-vdW-DF2 NiCl2's dose is over 10,000 times its vapour pressure at 50 to 275 °C, so it would probably just condense there. The model doesn't let it, so any growth there may be false. Such swings need the model's uniform layer, and may not be real.", "optB88-vdW": 100.0, "RPBE": 0.0}, {"member": "SiHCl3 and then H2", "note": "At 250 and 400 °C in optB88-vdW the deposit's ratio of Si to Ni is over an eighth off 1, so some or all of it is another silicide or the metal, though it counts as NiSi. For this halide the functionals may err downhill. rev-vdW-DF2's enthalpy of NiCl2(g) → Ni(s) + Cl2(g) at 25 °C is 0.29 eV, 63% under CCSD(T)'s 0.78 (which uses the metal's measured sublimation), and optB88-vdW's is near it. So their growth, above all by the precursor alone, may be false or begin too cold. Any metal from the precursor by itself grows at this compound face's rates, though it would soon cover the face, so such growth may be false. In rev-vdW-DF2 NiCl2's dose is over 10,000 times its vapour pressure at 50 to 275 °C, so it would probably just condense there. The model doesn't let it, so any growth there may be false.", "rev-vdW-DF2": 0.0, "r²SCAN+rVV10": 0.0, "RPBE": 0.0}]}]}